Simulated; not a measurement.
{"formula": "Li2GdIO6", "space_group": "R-3", "property": "magnetic ordering temperature, exchange couplings and magnons", "method": {"name": "r²SCAN fit to collinear orders' energies, with a classical Monte Carlo", "program": "The DFT code and UppASD 6.0.2", "known_error": "Our tests had too few crystals with such spins to give its error."}, "notes": ["These values belong to the calculated collinear order, which may well not be the real one, and another order would have others.", "The couplings are from the energies of collinear orders, with the relaxed crystal held. 18 runs were made, in cells of up to 40 atoms. The k-meshes have 24 to 49 points.", "The model leaves out anisotropy, which can hold a collinear order against a small gain.", "The Curie–Weiss temperature is much rougher than an ordering temperature, and can have the wrong sign where couplings compete.", "A coupling's neighbours are the number of such pairs that an atom of its first site has, on average.", "With the same couplings, quantum spins S would have mean-field and Curie–Weiss temperatures (S + 1)/S times as large as these classical ones.", "The model leaves out the spins' dipolar energy, which matters where they order at a few kelvin.", "The values leave out spin–orbit coupling.", "The remaining notes are on the crystal's structure and ground state.", "The gap in r²SCAN is typically 20 to 30% too narrow, by our tests.", "r²SCAN can choose the wrong magnetic order, or give one to a crystal that really has none."], "caution": "Some of these results are doubtful; see the notes after them.", "structure": {"cell": {"a": 5.149, "c": 15.444}, "sites": [["Li", "6c", 0, 0, 0.1975], ["Gd", "3a", 0, 0, 0], ["I", "3b", 0, 0, 0.5], ["O", "18f", 0.0175, 0.3087, 0.569]], "relaxed_in": "r²SCAN", "starting_structure": "a guess, made by putting other elements into another crystal's structure, and relaxing or resizing it with learned potentials"}, "values": {"curie_temperature_K": null, "mean_field_temperature_K": null, "curie_weiss_temperature_K": -0.53, "model_keeps_the_order": false, "magnon_bandwidth_meV": null, "mean_spins_with_what_they_induce_μB": {"Gd": 7.0}, "chief_couplings": [{"pair": "Gd–Gd", "distance_Å": 5.15, "neighbours": 6, "J_meV": 0.0}, {"pair": "Gd–Gd", "distance_Å": 5.94, "neighbours": 6, "J_meV": -0.02}, {"pair": "Gd–Gd", "distance_Å": 7.86, "neighbours": 6, "J_meV": 0.0}, {"pair": "Gd–Gd", "distance_Å": 8.92, "neighbours": 6, "J_meV": 0.0}, {"pair": "Gd–Gd", "distance_Å": 9.4, "neighbours": 6, "J_meV": 0.0}]}, "ground_state": {"method": "r²SCAN", "program": "dft", "energy_above_hull_meV_per_atom": 0, "magnetic_order": "ferromagnetic", "kind_of_order_is_decided_in_this_method": false}, "notes_on_the_results": {"notes": ["They are fitted to E = −Σ J e·e over pairs of unit vectors, so a positive J favours parallel spins. There are 6 couplings, out to 9.4 Å, which take in those of longer bonds. Of the couplings, 1 is too small to tell from none, and taken as none. The fit misses the energies by 0.00 meV per spin, where those energies span 0.12 meV per spin. One of the orders lies 0.12 meV per spin below the calculated order.", "All of one atom's couplings add up to: Gd −0.14 meV.", "Cooled in UppASD, the model ends in another collinear order, 0.12 meV per spin below this order. In that state the Gd–Gd pairs at 5.94 Å that are parallel in this order have a mean cosine of −1.00, and the Gd–Gd pairs at 7.86 Å that are parallel in this order have a mean cosine of −1.00.", "In a classical Monte Carlo (UppASD) the cooled state orders at 0.28 K, against 0.41 K in mean field. Since that state isn't the collinear order that was calculated, neither of its temperatures is given as a value.", "The remaining notes are on the crystal's structure and ground state.", "The magnetic order is undecided, since the lowest states are too close to rank with confidence.", "The gap depends on the order: in r²SCAN and on the same k-points, another state, with opposed spins and no net moment, has a gap that is 0.16 eV wider."]}, "run_times": {"this_property": ["r²SCAN single point, 2 runs (20 atoms, 49 k-points, spin-polarised): 20 to 21 s each on 4 vCPUs (Intel Xeon).", "r²SCAN single point, 16 runs (spin-polarised): from 11 s (20 atoms, 48 k-points) to 30 s (40 atoms, 24 k-points) on 16 vCPUs (Intel Xeon), summing to 4.9 min.", "UppASD, classical Heisenberg Monte Carlo temperature scan with the model's ground state (1 spin and 15 couplings per cell, supercells of some thousands of spins): 19 s on 16 vCPUs (Intel Xeon).", "Together these used 87 vCPU-minutes."]}}